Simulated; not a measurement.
{"formula": "LaPt3Ge", "space_group": "P4mm", "property": "Bader charges", "method": {"name": "r²SCAN, with Bader's analysis of the density", "program": "our DFT code", "known_error": "In our tests on over 100 crystals, our DFT code's and VASP's mean charges of an element differed by 0.01 e in the median, and by about 0.3 e at most, in perchlorates, where our DFT code's match a calculation with all the electrons."}, "notes": ["Sites are numbered by element in the order of the structure's list, and are given only where an element's atoms differ by 0.05 e or more.", "A Bader charge is not an oxidation state: in a salt it's usually smaller, and in an alloy it also counts how the atoms share the space.", "Our own script averages the atoms' charges, and gives any maximum of the density on a bond between two like atoms of a non-metal or metalloid to those atoms.", "Electrons between the atoms, as in an electride, count as an atom's unless the density has a maximum there.", "The values leave out spin–orbit coupling."], "values": {"mean_charges_e": {"La": 1.71, "Pt": -0.73, "Ge": 0.48}, "charges_of_unlike_sites_e": {"Pt1": -0.97, "Pt2": -0.61}, "mean_basin_volumes_Å3": {"La": 20.0, "Pt": 21.0, "Ge": 13.9}}, "structure": {"cell": {"a": 4.148, "c": 5.624}, "sites": [["La", "1a", 0, 0, 0], ["Pt", "1b", 0.5, 0.5, 0.1359], ["Pt", "2c", 0.5, 0, 0.4722], ["Ge", "1b", 0.5, 0.5, 0.7112]], "relaxed_in": "r²SCAN", "starting_structure": "a guess, made by putting other elements into another crystal's structure, and relaxing or resizing it with learned potentials"}, "ground_state": {"method": "r²SCAN", "program": "our DFT code", "energy_above_hull_meV_per_atom": 0, "magnetic_order": "none"}, "run_times": {"this_property": ["Our DFT code, r²SCAN single point with Bader charges (5 atoms, 864 k-points): 25 s on 4 vCPUs (AMD EPYC)."]}}